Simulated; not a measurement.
{"property": "segregation of a dopant, solute or vacancy to a planar fault", "host": "NiAl", "host_structure": "B2", "fault": "antiphase boundary on (1 1 2), with a shift of 1/2[1 1 -1]", "guest": "V on a site of Ni", "series": ["Guests on sites of Ni at the antiphase boundary on (1 1 2), with a shift of 1/2[1 1 -1] in B2 NiAl"], "definition": "A segregation energy is that of the cell with the guest at a site, less that with it at the reference, 12.3 Å from the fault's middle. A negative one means that the fault binds the guest.", "method": "r²SCAN, with plane waves and PAW, in a fixed periodic cell of 168 sites, in which the faults lie 25 Å apart and the guest 8.1 Å from its images. The learned potential PET-MAD, which knows no charge, relaxed 15 starts, with the guest or its neighbours pushed off each site. r²SCAN relaxed every atom, from each ideal site, keeping each start's symmetry. The plane waves faded out smoothly about a cutoff of 480 eV, with Gaussian smearing of 0.2 eV, and energies are taken to zero width. It was relaxed on 3×3×1 k-points, and its energy is on 9×7×2. The DFT code's search for lower electronic states ran on each final structure, on the coarser mesh, and included magnetic ones. PBEsol and RPBE repeated the main sites as single points on r²SCAN's structures, at 360 and 360 eV. The structures were scaled by 0.999 for PBEsol and 1.018 for RPBE, which brings the pure host to that functional's own volume. There is no spin–orbit coupling, and no vibration or temperature. Neighbours are listed out to 3.03 Å, or to 1.22 times the nearest one's distance if that is more.", "known_errors": "These segregation energies haven't been checked against measurements. Wider or longer cells, or denser k-meshes, moved the energies of ten substitutional solutes in nonmagnetic elemental metals by 0.005 eV (5%) on average, and at most by 0.02. Larger cells weren't tried in compounds. A search with three times the starts and no symmetry changed one of 13 cases drawn at random, none of them an interstitial, by over 0.01 eV. That was Ni in TiN, by 0.06, which can leave its site in several directions. A metal's expansion is an estimate, corrected by the finer mesh's stress and a guessed stiffness, and can differ by 0.05 Å from its relaxed structure's.", "doubts": ["Some of these results are doubtful; see the notes after them."], "segregation_energy_on_the_site_nearest_the_fault's_middle_eV": {"r2SCAN": -0.499, "PBEsol": -0.652, "RPBE": -0.53}, "agreement": "The methods agree on the sign. They span 0.153, or 27% of their mean size.", "sites": [{"height_ang": -0.52, "segregation_energy_eV": {"r2SCAN": -0.499, "PBEsol": -0.652, "RPBE": -0.53}, "r2SCAN": {"without_the_guest": {"neighbours_ang": "2 Al at 2.458, 1 Al at 2.471, 1 Al at 2.496, 1 Ni at 2.552, 1 Al at 2.602, 2 Ni at 2.605, 2 Al at 2.738, 1 Ni at 2.805, 1 Al at 2.982", "bader_charge_e": -1.52}, "neighbours_ang": "1 Ni at 2.493, 1 Al at 2.526, 2 Ni at 2.540, 2 Al at 2.616, 1 Al at 2.632, 1 Al at 2.665, 2 Al at 2.841, 1 Al at 2.892, 1 Ni at 2.905, 1 Ni at 2.910, 1 Ni at 2.946", "move_off_the_site_ang": 0.17, "bader_charge_e": 0.39, "moment_muB": 1.74, "segregation_on_the_coarser_mesh_eV": -0.491}}, {"height_ang": -1.81, "segregation_energy_eV": {"r2SCAN": -0.084, "PBEsol": -0.147, "RPBE": -0.106}, "r2SCAN": {"without_the_guest": {"neighbours_ang": "3 Al at 2.423, 1 Al at 2.448, 2 Al at 2.476, 1 Al at 2.513, 1 Ni at 2.552, 2 Ni at 2.800, 1 Ni at 2.851", "bader_charge_e": -1.92}, "neighbours_ang": "1 Ni at 2.470, 2 Al at 2.532, 1 Al at 2.545, 2 Al at 2.591, 2 Al at 2.617, 2 Ni at 2.848, 2 Ni at 2.888, 1 Ni at 2.953, 1 Al at 3.000", "move_off_the_site_ang": 0.17, "moment_muB": 1.93, "segregation_on_the_coarser_mesh_eV": -0.087}}, {"height_ang": -2.9, "segregation_energy_eV": {"r2SCAN": -0.119}, "r2SCAN": {"without_the_guest": {"neighbours_ang": "1 Al at 2.462, 1 Al at 2.468, 2 Al at 2.483, 3 Al at 2.491, 1 Al at 2.513, 2 Ni at 2.800, 1 Ni at 2.805, 1 Ni at 2.880, 2 Ni at 2.900", "bader_charge_e": -1.84}, "neighbours_ang": "1 Al at 2.542, 1 Al at 2.556, 3 Al at 2.569, 3 Al at 2.581, 2 Ni at 2.782, 1 Ni at 2.793, 1 Ni at 2.849, 2 Ni at 2.862", "move_off_the_site_ang": 0.02, "moment_muB": 2.0, "segregation_on_the_coarser_mesh_eV": -0.109}}, {"height_ang": -11.11, "segregation_energy_eV": {"r2SCAN": -0.009}, "r2SCAN": {"without_the_guest": {"neighbours_ang": "6 Al at 2.479, 2 Al at 2.482, 5 Ni at 2.864, 1 Ni at 2.869", "bader_charge_e": -1.94}, "neighbours_ang": "2 Al at 2.556, 6 Al at 2.567, 4 Ni at 2.831, 2 Ni at 2.846", "move_off_the_site_ang": 0.0, "bader_charge_e": 0.03, "moment_muB": 2.02, "segregation_on_the_coarser_mesh_eV": -0.008}}, {"height_ang": -12.29, "role": "the reference", "stands_at_eV": 0.0, "r2SCAN": {"without_the_guest": {"neighbours_ang": "8 Al at 2.480, 6 Ni at 2.864", "bader_charge_e": -1.94}, "neighbours_ang": "2 Al at 2.556, 6 Al at 2.567, 4 Ni at 2.831, 2 Ni at 2.844", "move_off_the_site_ang": 0.0, "bader_charge_e": 0.04, "moment_muB": 2.02}}], "relaxation_volume_at_the_reference_from_the_cell's_pressure_r2SCAN_ang3": 6.4, "clean_fault_r2SCAN": {"energy_mJ_per_m2": 826, "expansion_along_the_normal_ang": 0.14, "volume_for_each_site_ang3": 11.81}, "perfect_crystal_r2SCAN": {"space_group": "Pm-3m (221)", "unstrained_cell_to_which_the_indices_refer": {"a_ang": 2.864, "b_ang": 2.864, "c_ang": 2.864, "alpha": 90.0, "beta": 90.0, "gamma": 90.0}, "bulk_modulus_at_fixed_shape_and_sites_GPa": 176}, "structures_r2SCAN": {"about": "The atoms are those nearest the guest, in Å from it, with z along the fault's normal.", "cell_ang": [[8.1, 0.0, 0.0], [0.0, 9.921, 0.0], [-2.025, -2.5, 24.695]], "at_a_height_of_-0.52_ang": ["V 0.000 0.000 0.000", "Ni 0.001 -0.826 2.352", "Al 0.002 2.517 -0.209", "Ni -2.040 1.011 1.124", "Ni 2.041 1.013 1.121", "Al -2.071 -0.814 -1.373", "Al 2.074 -0.811 -1.373", "Al 0.000 -2.625 -0.183", "Al 0.002 0.827 -2.533", "Al -2.075 -1.501 1.226", "Al 2.077 -1.501 1.226", "Al 0.001 1.659 2.370", "Ni -1.985 1.643 -1.342", "Ni 1.989 1.645 -1.343", "Ni 0.002 -1.649 -2.441", "Al -2.013 0.060 3.517", "Al 2.015 0.060 3.517", "Ni 4.052 -0.211 -0.046", "Al 0.001 -3.336 2.367", "Ni 2.018 -3.308 -1.362", "Ni -2.017 -3.310 -1.363", "Ni 0.002 3.327 -2.497", "Ni -2.030 0.000 -3.687", "Ni 2.034 0.001 -3.688", "Al -2.058 3.489 1.242", "Al 2.063 3.490 1.241"], "at_the_reference": ["V 0.000 0.000 0.000", "Al 0.000 -2.556 -0.001", "Al 0.000 2.556 0.001", "Al -2.087 0.864 1.216", "Al 2.087 -0.864 -1.216", "Al -2.087 -0.865 -1.216", "Al 2.087 0.865 1.216", "Al 0.001 0.849 -2.425", "Al -0.001 -0.849 2.425", "Ni -2.008 -1.623 1.163", "Ni -2.007 1.623 -1.164", "Ni 2.007 -1.623 1.164", "Ni 2.008 1.623 -1.163", "Ni 0.000 -1.638 -2.324", "Ni 0.000 1.638 2.324", "Ni 4.050 0.000 0.000", "Ni 0.000 3.319 -2.362", "Ni 0.000 -3.319 2.362", "Ni -2.036 -3.336 -1.188", "Ni -2.037 3.336 1.187", "Ni 2.037 -3.336 -1.187", "Ni 2.036 3.336 1.188", "Ni -2.035 -0.012 -3.543", "Ni -2.035 0.012 3.543", "Ni 2.035 -0.012 -3.543", "Ni 2.035 0.012 3.543"]}, "notes_on_the_results": {"doubts": ["In PBEsol the largest moments at the main sites are 1.55, 0.7 and 1.24 μB, unlike r²SCAN's, so its energies are of another magnetic state."]}, "run_times": ["r²SCAN relaxation of the perfect crystal, in the DFT code (2 atoms): 16 s on 8 vCPUs (AMD EPYC).", "a search of a boundary's structures on the learned potential PET-MAD (42 atoms): 54 s on 16 vCPUs (AMD EPYC).", "r²SCAN relaxation of a fault, with single points of it and of the perfect crystal, in the DFT code (42 atoms): 952 s on 16 vCPUs (AMD EPYC).", "a search of a guest's sites and forms on the learned potential PET-MAD (168 atoms): 40 s on 16 vCPUs (Intel Xeon).", "r²SCAN runs of the wide cell without a guest, in the DFT code, 2 runs (168 atoms): 379 to 805 s each on 16 vCPUs (Intel Xeon, Intel Xeon 6975P-C).", "r²SCAN relaxation and single point of a guest at one site, in the DFT code (168 atoms): 1,085 s on 32 vCPUs (AMD EPYC).", "r²SCAN relaxation and single point of a guest at one site, in the DFT code, 4 runs (168 atoms): 62 to 88 s each on one H100.", "PBEsol search for the perfect crystal's volume, in the DFT code (2 atoms): 5 s on 8 vCPUs (AMD EPYC).", "PBEsol single points on r²SCAN's structures, in the DFT code (168 atoms): 881 s on 16 vCPUs (AMD EPYC).", "PBEsol single points on r²SCAN's structures, in the DFT code, 2 runs (168 atoms): 42 to 61 s each on one H100.", "RPBE search for the perfect crystal's volume, in the DFT code (2 atoms): 7 s on 8 vCPUs (AMD EPYC).", "RPBE single points on r²SCAN's structures, in the DFT code, 3 runs (168 atoms): 35 to 43 s each on one H100."]}